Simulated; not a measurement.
{"formula": "Ce2At3Br3", "space_group": "P-6", "property": "refractive index and optical absorption", "method": {"name": "r²SCAN+rVV10 by independent particles, moved to HSE06's gap, without excitons, local fields, phonons or spin–orbit coupling", "program": "dft", "known_error": "We have no test on magnets, and in our tests on 54 other crystals with direct gaps over 1.2 eV, it missed the refractive index measured below the gap by 3% on average."}, "notes": ["Spin–orbit coupling, which is left out, splits a partly filled f shell, and may change the gap and this spectrum markedly.", "The onsets share the error of HSE06's gap. We have no test on such magnets, and in our tests on 44 magnetic insulators of 3d metals HSE06 missed the measured gap by 0.7 eV on average.", "The remaining notes are on the crystal's structure and ground state.", "Nearly all the compounds of At from which the hull is built are copies of like elements' compounds, so a missing competing phase is likelier than usual.", "r²SCAN leaves the 4f electron of trivalent Ce at the Fermi level, which can make an insulator a metal. A partly filled 4f shell has several states in r²SCAN, and a calculation can end in one that is up to 0.1 eV per atom above the lowest. Spin–orbit coupling, left out unless a result names it, is strong in At. In our r²SCAN tests it raised four astatides' formation energies by 0.2 eV per At atom, lowered KAtF₄'s by as much, and narrowed the astatides' gaps by up to 0.9 eV.", "r²SCAN+rVV10 can choose the wrong magnetic order, or give one to a crystal that really has none."], "caution": "Some of these results are doubtful; see the notes after them.", "values": {"refractive_index_at_long_wavelengths": 2.13, "electronic_permittivity": 4.54, "refractive_index_at_589_nm": 2.2, "refractive_index_at_589_nm_by_polarisation": {"across c": 2.18, "along c": 2.24}, "birefringence_at_long_wavelengths": 0.051, "birefringence_at_589_nm": 0.059, "abbe_number": 23, "onset_of_direct_absorption_at_1_per_μm_eV": 3.27, "onset_above_band_gap_eV": 0.03, "onset_of_direct_absorption_at_10_per_μm_eV": 4.14, "direct_absorption_at_589_nm_per_μm": 0, "efficiency_of_an_ideal_solar_cell_0.5_μm_thick_by_direct_absorption_percent": 0.6}, "structure": {"cell": {"a": 8.516, "c": 4.529}, "sites": [["Ce", "1a", 0, 0, 0], ["Ce", "1d", "1/3", "2/3", 0.5], ["At", "3j", 0.0143, 0.419, 0], ["Br", "3k", 0.2451, 0.2407, 0.5]], "relaxed_in": "r²SCAN+rVV10", "starting_structure": "a guess, made by putting other elements into another crystal's structure, with its cell estimated from like compounds, by learned potentials and a fit to DFT's volumes"}, "ground_state": {"method": "r²SCAN+rVV10", "program": "dft", "energy_above_hull_meV_per_atom": 12, "magnetic_order": "antiferromagnetic", "kind_of_order_is_decided_in_this_method": false}, "notes_on_the_results": {"notes": ["Every transition is moved up by 2.21 eV, which makes the least direct gap 3.24 eV, as in HSE06. That is also its band gap.", "The transition across r²SCAN+rVV10's least direct gap is forbidden or nearly so: its Kane energy 2|p|²/m is under 0.01 eV. No transition at that point up to 3.0 eV higher has a mean Kane energy of 1 eV.", "Some polarisation reaches 1 per μm at 3.25 eV, but from 3.33 to 3.80 eV none does, and only at 3.86 eV do they all. By axis, it is first reached at 3.86 eV across c and 3.25 eV along c. In between, the strongest absorption falls back to 0.00 per μm, at 3.49 eV.", "Up to 10 eV, the mean ε₂, smoothed by 0.1 eV, has peaks of 1.1 at 4.1 eV and 9.3 at 7.2 eV.", "The shift exceeds the gap that it corrects, so the strength of the absorption near the edge is uncertain. Where that absorption is strong, the index is uncertain too, even at long wavelengths. In a magnet one shift for all transitions is crude, and those within an ion's own shell, which colour many such crystals, are missing. With At, spin–orbit coupling could lower the edge by anything from almost nothing to about 1.2 eV, and no value from this spectrum is corrected for that. If p, d or f levels of At form a band edge, spin–orbit coupling mixes them, which can brighten a weak or forbidden transition, though not one that parity forbids, and can shrink the spread between polarisations. r²SCAN+rVV10 misplaces the f levels of Ce, so the transitions from or to them are unreliable.", "A weaker band lies below the main absorption, and the onset at 1 per μm may be either's.", "The remaining notes are on the crystal's structure and ground state.", "The magnetic order is undecided, since the states that were compared may fill their orbitals differently.", "Relaxing the crystal in its magnetic order failed or led to another order, so its structure is not its own minimum.", "Beside the open 4f shell of trivalent Ce, the gap in r²SCAN+rVV10 usually opens at the 4f levels, and one of this size was typically a third of HSE06's in our tests."]}, "run_times": {"this_property": ["HSE06 single point with band energies (16 atoms, 3×3×3 k-mesh, bands at 3 k-points, spin-polarised): 16 min on 32 vCPUs (Intel Xeon).", "r²SCAN+rVV10 single point with independent-particle optics, stopped by an error (16 atoms, 100 k-points, 145 empty bands, spin-polarised): 64 min on 16 vCPUs (Intel Xeon).", "r²SCAN+rVV10 single point with independent-particle optics, 2 runs (16 atoms, 100 k-points, spin-polarised): 20 min (1 k-point for the optics, 76 empty bands) and 76 min (145 empty bands, k·p interpolation between the k-points) on 16 vCPUs (Intel Xeon).", "Together these used 52 vCPU-hours."]}}